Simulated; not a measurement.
{"formula": "Zr3Ti3Ga2Si", "space_group": "P-62m", "property": "Bader charges", "method": {"name": "r²SCAN, with Bader's analysis of the density", "program": "our DFT code", "known_error": "In our tests on over 100 crystals, our DFT code's and VASP's mean charges of an element differed by 0.01 e in the median, and by about 0.3 e at most, in perchlorates, where our DFT code's match a calculation with all the electrons."}, "notes": ["A Bader charge is not an oxidation state: in a salt it's usually smaller, and in an alloy it also counts how the atoms share the space.", "Our own script averages the atoms' charges, and gives any maximum of the density on a bond between two like atoms of a non-metal or metalloid to those atoms.", "Electrons between the atoms, as in an electride, count as an atom's unless the density has a maximum there."], "caution": "The crystal's structure or ground state is in some doubt; see the notes after the results.", "values": {"mean_charges_e": {"Zr": 1.16, "Ti": 0.92, "Ga": -1.91, "Si": -2.46}, "mean_basin_volumes_Å3": {"Zr": 16.8, "Ti": 13.2, "Ga": 24.7, "Si": 24.8}}, "structure": {"cell": {"a": 7.161, "c": 3.7}, "sites": [["Zr", "3f", 0.3989, 0, 0], ["Ti", "3g", 0.7514, 0, 0.5], ["Ga", "2d", "1/3", "2/3", 0.5], ["Si", "1a", 0, 0, 0]], "relaxed_in": "r²SCAN", "starting_structure": "a guess, made by putting other elements into another crystal's structure, and relaxing or resizing it with learned potentials"}, "ground_state": {"method": "r²SCAN", "program": "our DFT code", "energy_above_hull_meV_per_atom": 0, "magnetic_order": "antiferromagnetic"}, "notes_on_the_results": {"notes": ["The remaining notes are on the crystal's structure and ground state.", "Only some starts reach its moments, and DFT often gives such a metal moments that the real one lacks, so this one's may not be real."]}, "run_times": {"this_property": ["Our DFT code, r²SCAN single point with Bader charges (18 atoms, 384 k-points, spin-polarised): 2.1 min on 16 vCPUs (AMD EPYC)."]}}